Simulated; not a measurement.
{"material": "P6₃/mmc Be(0001) on Cccm SrGa₂Te₄(010)", "family": "metals on semiconductors and insulators", "design": {"substrate": "SrGa2Te4", "film": "Be", "fit": 1}, "method": "One abrupt interface between two stoichiometric slabs in vacuum, at 0 K, with the film strained to the substrate. Indices are on the axes of each space group's standard setting. Each crystal was relaxed beforehand in r²SCAN+rVV10 in VASP. The learned potential PET-MAD ranked its faces and endings, and with D3 chose the arrangement, and but for magnetic metals and some other magnets set the film's thinning and inner displacements and each slab's far face, which DFT holds as they are. r²SCAN+rVV10 in our DFT code (PAW, 480 eV, dipole correction) relaxed up to 6 Å on each side of the interface, and the same atoms of each slab alone, for up to three pairs of endings. The values are those of the pair with the highest work of separation less the cost of its two cuts, which is the potential's less what the bare slabs gain in DFT. Band edges are those of the unstrained bulk crystals in HSE06, plus any spin–orbit shift from r²SCAN in VASP, lined up by the atoms' potentials in each slab's middle, and followed to the interface along any field there.", "check_against_measurements": {"summary": "The barriers were compared with published measurements on 249 pairs, whatever face was measured and with a pair's two barriers related by its measured gap, and were 0.45 eV off for electrons and 0.53 for holes (root mean square), with the largest misses on wide gaps. Their differences between two substrates under one metal beat predicting none, though for electrons only narrowly without the gaps of over 5 eV, but those between two metals on one substrate didn't: they were 0.44 eV off against 0.38, though 70% of those measured at 0.2 eV or more had the right sign. The works were compared with those of 62 pairs, mostly from liquid drops on ceramics or glass and then raised by 28% (the median by which the solid metals' calculated surface energies exceed their liquids' measured surface tensions), and were 0.76 J/m² too high on average, most of all on nitrides, SiC and diamond, and their differences were worse than predicting none (1.04 against 0.54 J/m²). The dipole is unchecked. Where two metals' barriers were calculated to differ by 0.65 eV or more, the measured difference was typically a third of that, so a ranking of metals is the calculation's, and may not hold in real contacts. The 25 electron barriers that were calculated at 0.6 eV or less, with 1.5 eV or more for holes, were 0.5 eV too low on average. About a fifth of the library was added after this comparison: most of its magnets, ordered alloys and semimetals, every crystal of over 24 atoms, and those with Pr, Nd or a noble gas. Eleven electron barriers with those metals, seven of them Cr's, were then 0.77 eV off, or 0.43 without Cr on BN, which was 2.2 eV too low. Three more were stopped unfinished.", "properties": {"electron barrier": {"bar": "missed, with an error in a change of substrate of 0.63 eV, against a bar of 0.40 and 1.31 for predicting no change", "least_change_taken_as_resolved": "0.65 eV"}, "hole barrier": {"bar": "missed, with an error in a change of substrate of 0.80 eV, against a bar of 0.40 and 1.71 for predicting no change", "least_change_taken_as_resolved": "0.8 eV"}}, "failed": {"a barrier's change between two metals on one substrate": "an error of 0.44 eV, against a bar of 0.40 and 0.38 for predicting no change", "work of separation": "an error in a change of 1.04 J/m², against a bar of 0.45 and 0.54 for predicting no change"}}, "known_limit": "Against measurements of liquid metals on crystals with a gap, this method's works of separation did worse than predicting no change. They are those of ideal, clean faces, and can be many times the measured ones, above all on diamond, SiC and nitrides. Our DFT code often warns that a k-mesh, which is shifted off Γ, lacks the crystal's symmetry. For 107 bulk crystals with that warning, the HSE06 gaps were within 0.1 eV of VASP's. Its effect on the slabs is untested.", "warnings": ["Nothing tests how far the two crystals would react in time, or whether this interface could be grown. Other faces, endings or oxygen contents can give very different values."], "caution": "Some of these results are doubtful; see the notes after them.", "substrate": {"formula": "SrGa2Te4", "space_group": "Cccm", "lattice_lengths_A": [6.724, 11.68, 11.715], "face": "(010)", "cells_in_the_ending": 1, "outer_planes_before_relaxing": "Sr, Te₂ at 0.9 Å, Ga₄Te₄ at 2.9 Å (the cut goes through a plane of Sr₂, and leaves it partly filled, with Sr)", "on_the_relaxed_bare_face": "each element's outermost atom lies at a depth of 0.0 Å for Sr, 0.2 Å for Te and 2.1 Å for Ga", "hse06_gap_eV": 0.85, "r2scan_rvv10_gap_without_spin_orbit_coupling_eV": 0.66, "spin_orbit_coupling_included": true, "bare_ionisation_energy_eV": 4.14, "bare_electron_affinity_eV": 3.29}, "film": {"formula": "Be", "space_group": "P6_3/mmc", "lattice_lengths_A": [2.261, 2.261, 3.574], "face": "(0001)", "cells_in_the_ending": 1, "outer_planes_before_relaxing": "Be, Be at 1.8 Å", "note": "The lattice lengths are the unstrained crystal's, and the bare levels the strained film's.", "bare_work_function_eV": 5.44}, "fit": "18 cells of Be(0001) on 1 of SrGa₂Te₄(010), with [11-20] along [100], in 78.8 Å² and 164 atoms; the film is strained by −0.3% and −0.9% in the plane and +0.1% along its normal", "values": {"electron_barrier_eV": 0.29, "hole_barrier_eV": 0.55, "work_of_separation_J_per_m2": 0.43, "shortest_distance_across_A": 2.7, "interface_dipole_eV": 1.86}, "standard_errors": {}, "definitions": {"electron_barrier_eV": "The substrate's conduction edge less the Fermi level.", "hole_barrier_eV": "The Fermi level less the substrate's valence edge.", "work_of_separation_J_per_m2": "The energy to part the interface into two relaxed slabs, with the film still strained.", "shortest_distance_across_A": "The shortest distance between an atom of the substrate and one of the film.", "interface_dipole_eV": "How far joining raises the film's levels against the substrate's, from where a common vacuum level puts them."}, "search": ["the learned potential PET-MAD, with D3's dispersion, relaxed 32 placings, and has a work of separation of 0.47 J/m² for this one", "SrGa₂Te₄ ends, before relaxing and in one cell of its face, in Sr, Te₂ at 0.9 Å, Ga₄Te₄ at 2.9 Å (the cut goes through a plane of Sr₂, and leaves it partly filled, with Sr)", "Be ends, before relaxing and in one cell of its face, in Be, Be at 1.8 Å"], "other_endings": [], "bonding": "shortest distance across 2.70 Å (Be–Te, the film's atom first); contacts within 1.17 times their covalent radii and 0.7 Å of both atoms' shortest: Be–Te 1.3 per nm² at 2.70 Å, Be–Sr 5.1 per nm² at 2.83–3.37 Å", "structure": {"cell_A": [[6.724, 0.0, 0.0], [0.0, 11.715, 0.0], [0.0, 0.0, 48.0]], "symbols": "Sr Te Te Ga Ga Te Te Te Te Ga Ga Te Te Sr Sr Te Te Ga Ga Te Te Te Te Ga Ga Te Te Sr Sr Te Te Ga Ga Te Te Te Te Ga Ga Te Te Sr Sr Te Te Ga Ga Te Te Te Te Ga Ga Te Te Sr Be Be Be Be Be Be Be Be Be Be Be Be Be Be Be Be Be Be Be Be Be Be Be Be Be Be Be Be Be Be Be Be Be Be Be Be Be Be Be Be Be Be Be Be Be Be Be Be Be Be Be Be Be Be Be Be Be Be Be Be Be Be Be Be Be Be Be Be Be Be Be Be Be Be Be Be Be Be Be Be Be Be Be Be Be Be Be Be Be Be Be Be Be Be Be Be Be Be Be Be Be Be Be Be Be Be Be Be", "substrate_atoms": 56, "positions_from_the_learned_potential_A": [[0.0, 8.78, 7.18], [5.24, 11.71, 7.31], [1.48, 5.85, 7.31], [3.49, 0.09, 9.28], [3.24, 5.76, 9.28], [1.81, 9.76, 9.51], [1.79, 2.08, 9.31], [4.92, 7.8, 9.51], [4.94, 3.77, 9.3], [0.09, 0.12, 9.48], [6.63, 5.73, 9.48], [5.05, 0.01, 11.42], [1.67, 5.84, 11.42], [3.36, 8.79, 12.3], [3.36, 2.93, 12.3], [1.76, 0.0, 13.19], [4.97, 5.86, 13.19], [6.72, 0.0, 15.13], [0.01, 5.86, 15.13], [5.04, 9.67, 15.22], [5.04, 2.04, 15.22], [1.68, 7.9, 15.22], [1.68, 3.82, 15.22], [3.37, 0.0, 15.31], [3.35, 5.86, 15.31], [1.61, 0.0, 17.25], [5.12, 5.86, 17.25], [0.0, 8.79, 18.14], [0.0, 2.93, 18.14], [5.12, 0.0, 19.03], [1.61, 5.86, 19.03], [3.35, 0.0, 20.97], [3.37, 5.86, 20.97], [1.68, 9.67, 21.06], [1.68, 2.04, 21.06], [5.04, 7.9, 21.06], [5.04, 3.82, 21.06], [0.01, 0.0, 21.15], [6.72, 5.86, 21.15], [4.97, 0.0, 23.09], [1.76, 5.86, 23.09], [3.36, 8.79, 23.98], [3.36, 2.93, 23.98], [1.68, 11.7, 24.88], [5.04, 5.88, 24.84], [6.6, 11.58, 26.8], [0.09, 5.98, 26.77], [4.95, 9.6, 27.0], [4.93, 1.95, 26.76], [1.75, 7.98, 26.95], [1.79, 3.92, 26.74], [3.28, 11.6, 27.0], [3.43, 5.99, 26.96], [1.5, 11.69, 28.94], [5.2, 5.94, 28.9], [6.71, 2.98, 29.18], [1.55, 8.33, 40.82], [2.67, 8.98, 38.99], [1.55, 8.33, 37.2], [2.67, 8.99, 35.42], [1.55, 8.33, 33.63], [2.67, 8.98, 31.79], [0.43, 6.37, 40.82], [1.54, 7.03, 38.99], [0.43, 6.38, 37.2], [1.55, 7.04, 35.42], [0.43, 6.38, 33.63], [1.55, 7.03, 31.79], [3.79, 8.33, 40.82], [4.91, 8.98, 38.99], [3.79, 8.33, 37.2], [4.91, 8.99, 35.42], [3.79, 8.33, 33.62], [4.91, 9.0, 31.79], [2.67, 6.37, 40.82], [3.79, 7.03, 38.99], [2.67, 6.38, 37.2], [3.79, 7.03, 35.41], [2.67, 6.38, 33.63], [3.77, 7.04, 31.77], [1.55, 4.42, 40.82], [2.67, 5.08, 38.99], [1.55, 4.42, 37.2], [2.67, 5.08, 35.42], [1.55, 4.43, 33.66], [2.66, 5.07, 31.8], [0.43, 2.47, 40.82], [1.54, 3.13, 38.99], [0.43, 2.47, 37.2], [1.55, 3.13, 35.44], [0.43, 2.48, 33.69], [1.55, 3.13, 31.9], [6.03, 8.33, 40.82], [0.42, 8.98, 38.99], [6.03, 8.33, 37.2], [0.43, 8.99, 35.42], [6.03, 8.34, 33.63], [0.42, 8.98, 31.79], [4.91, 6.37, 40.82], [6.03, 7.03, 38.99], [4.91, 6.38, 37.2], [6.03, 7.03, 35.41], [4.91, 6.38, 33.59], [6.04, 7.04, 31.75], [3.79, 4.42, 40.82], [4.91, 5.08, 38.99], [3.79, 4.42, 37.2], [4.91, 5.09, 35.41], [3.79, 4.43, 33.63], [4.92, 5.05, 31.74], [2.67, 2.47, 40.82], [3.79, 3.13, 38.99], [2.67, 2.47, 37.2], [3.79, 3.13, 35.43], [2.67, 2.47, 33.65], [3.79, 3.12, 31.81], [1.55, 0.52, 40.82], [2.67, 1.17, 38.99], [1.55, 0.52, 37.2], [2.67, 1.17, 35.42], [1.55, 0.52, 33.6], [2.68, 1.2, 31.78], [0.43, 10.28, 40.82], [1.54, 10.94, 38.99], [0.43, 10.28, 37.2], [1.55, 10.94, 35.4], [0.42, 10.29, 33.6], [1.55, 10.94, 31.67], [6.03, 4.42, 40.82], [0.42, 5.08, 38.99], [6.03, 4.42, 37.2], [0.43, 5.08, 35.43], [6.03, 4.44, 33.67], [0.44, 5.06, 31.84], [4.91, 2.47, 40.82], [6.03, 3.13, 38.99], [4.91, 2.47, 37.2], [6.03, 3.13, 35.44], [4.9, 2.47, 33.67], [6.03, 3.13, 31.97], [3.79, 0.52, 40.82], [4.91, 1.17, 38.99], [3.79, 0.52, 37.2], [4.91, 1.17, 35.43], [3.79, 0.52, 33.63], [4.91, 1.19, 31.81], [2.67, 10.28, 40.82], [3.79, 10.94, 38.99], [2.67, 10.28, 37.2], [3.79, 10.93, 35.42], [2.67, 10.28, 33.61], [3.8, 10.95, 31.79], [6.03, 0.52, 40.82], [0.42, 1.17, 38.99], [6.03, 0.52, 37.2], [0.43, 1.17, 35.43], [6.02, 0.52, 33.64], [0.41, 1.21, 31.85], [4.91, 10.28, 40.82], [6.03, 10.94, 38.99], [4.91, 10.28, 37.2], [6.03, 10.93, 35.42], [4.91, 10.28, 33.63], [6.01, 10.96, 31.8]], "relaxed_positions_A": [[0.0, 8.78, 7.18], [5.24, 11.71, 7.31], [1.48, 5.85, 7.31], [3.49, 0.09, 9.28], [3.24, 5.76, 9.28], [1.81, 9.76, 9.51], [1.79, 2.08, 9.31], [4.92, 7.8, 9.51], [4.94, 3.77, 9.3], [0.09, 0.12, 9.48], [6.63, 5.73, 9.48], [5.05, 0.01, 11.42], [1.67, 5.84, 11.42], [3.36, 8.79, 12.3], [3.36, 2.93, 12.3], [1.76, 0.0, 13.19], [4.97, 5.86, 13.19], [6.72, 0.0, 15.13], [0.01, 5.86, 15.13], [5.04, 9.67, 15.22], [5.04, 2.04, 15.22], [1.68, 7.9, 15.22], [1.68, 3.82, 15.22], [3.37, 0.0, 15.31], [3.35, 5.86, 15.31], [1.61, 0.0, 17.25], [5.12, 5.86, 17.25], [0.0, 8.79, 18.14], [0.0, 2.93, 18.14], [5.12, 0.0, 19.03], [1.61, 5.86, 19.03], [3.35, 0.0, 20.97], [3.37, 5.86, 20.97], [1.68, 9.67, 21.06], [1.68, 2.04, 21.06], [5.04, 7.9, 21.06], [5.04, 3.82, 21.06], [0.01, 0.0, 21.15], [6.72, 5.86, 21.15], [4.97, 0.0, 23.09], [1.76, 5.86, 23.09], [3.36, 8.79, 23.98], [3.36, 2.93, 23.98], [1.7, 11.69, 24.96], [5.01, 5.89, 24.94], [6.61, 11.57, 26.84], [0.11, 5.99, 26.81], [4.96, 9.59, 27.04], [4.95, 1.93, 26.77], [1.74, 7.99, 27.02], [1.78, 3.92, 26.77], [3.31, 11.6, 27.07], [3.4, 5.98, 27.05], [1.52, 11.73, 29.02], [5.19, 6.0, 29.01], [6.68, 3.01, 29.2], [1.55, 8.33, 40.85], [2.67, 8.99, 39.02], [1.55, 8.33, 37.24], [2.67, 8.99, 35.42], [1.55, 8.33, 33.6], [2.68, 8.97, 31.76], [0.43, 6.38, 40.85], [1.55, 7.03, 39.02], [0.43, 6.38, 37.24], [1.55, 7.04, 35.41], [0.44, 6.38, 33.61], [1.55, 7.02, 31.73], [3.79, 8.33, 40.85], [4.91, 8.99, 39.02], [3.79, 8.33, 37.24], [4.91, 8.99, 35.41], [3.79, 8.33, 33.61], [4.91, 8.99, 31.76], [2.67, 6.38, 40.85], [3.79, 7.03, 39.02], [2.67, 6.38, 37.24], [3.79, 7.04, 35.42], [2.67, 6.38, 33.61], [3.76, 7.04, 31.76], [1.55, 4.42, 40.85], [2.67, 5.08, 39.02], [1.55, 4.43, 37.24], [2.67, 5.09, 35.43], [1.55, 4.43, 33.64], [2.65, 5.06, 31.77], [0.43, 2.47, 40.85], [1.55, 3.13, 39.02], [0.43, 2.47, 37.24], [1.55, 3.14, 35.44], [0.43, 2.48, 33.68], [1.55, 3.12, 31.87], [6.03, 8.33, 40.85], [0.43, 8.99, 39.02], [6.03, 8.33, 37.24], [0.43, 8.99, 35.43], [6.04, 8.34, 33.61], [0.42, 8.97, 31.77], [4.91, 6.38, 40.85], [6.03, 7.03, 39.02], [4.91, 6.38, 37.24], [6.03, 7.04, 35.4], [4.91, 6.38, 33.53], [6.06, 7.05, 31.72], [3.79, 4.42, 40.85], [4.91, 5.08, 39.02], [3.79, 4.43, 37.24], [4.91, 5.09, 35.4], [3.79, 4.42, 33.59], [4.92, 5.03, 31.64], [2.67, 2.47, 40.85], [3.79, 3.13, 39.02], [2.67, 2.47, 37.24], [3.79, 3.14, 35.44], [2.68, 2.48, 33.64], [3.79, 3.1, 31.78], [1.55, 0.52, 40.85], [2.67, 1.18, 39.02], [1.55, 0.52, 37.24], [2.67, 1.18, 35.41], [1.55, 0.52, 33.54], [2.69, 1.2, 31.75], [0.43, 10.28, 40.85], [1.55, 10.94, 39.02], [0.43, 10.28, 37.24], [1.55, 10.94, 35.38], [0.42, 10.28, 33.58], [1.55, 10.91, 31.6], [6.03, 4.42, 40.85], [0.43, 5.08, 39.02], [6.03, 4.43, 37.24], [0.43, 5.09, 35.44], [6.04, 4.43, 33.64], [0.44, 5.06, 31.83], [4.91, 2.47, 40.85], [6.03, 3.13, 39.02], [4.91, 2.47, 37.24], [6.03, 3.13, 35.45], [4.9, 2.47, 33.65], [6.03, 3.11, 31.95], [3.79, 0.52, 40.85], [4.91, 1.18, 39.02], [3.79, 0.52, 37.24], [4.91, 1.18, 35.43], [3.8, 0.52, 33.61], [4.92, 1.18, 31.76], [2.67, 10.28, 40.85], [3.79, 10.94, 39.02], [2.67, 10.28, 37.24], [3.79, 10.94, 35.43], [2.68, 10.28, 33.57], [3.81, 10.94, 31.77], [6.03, 0.52, 40.85], [0.43, 1.18, 39.02], [6.03, 0.52, 37.24], [0.43, 1.18, 35.43], [6.02, 0.52, 33.63], [0.4, 1.21, 31.83], [4.91, 10.28, 40.85], [6.03, 10.94, 39.02], [4.91, 10.28, 37.24], [6.03, 10.94, 35.42], [4.91, 10.28, 33.6], [6.01, 10.94, 31.78]], "largest_force_eV_per_A": 0.026}, "notes_on_the_results": {"warnings": ["SrGa₂Te₄'s bare levels, and so the dipole, are those of its partly filled plane, and may be far from a real surface's. So may the line-up, where the crystals hardly bond."]}, "run_times": ["structure search with the learned potential PET-MAD and D3 (164 atoms): 311 s on 16 vCPUs (AMD EPYC).", "r²SCAN+rVV10 potentials and edges of a bulk crystal in our DFT code (14 atoms): 12 s on 16 vCPUs (Intel Xeon).", "HSE06 band edges of a bulk crystal in our DFT code (14 atoms): 17 s on 16 vCPUs (AMD EPYC).", "r²SCAN+rVV10 relaxation of a slab in our DFT code, 3 runs (56 to 164 atoms): 62 to 530 s each on 16 vCPUs (AMD EPYC).", "r²SCAN+rVV10 single point of a slab in our DFT code, 3 runs (56 to 164 atoms): 67 to 472 s each on 16 vCPUs (AMD EPYC)."]}